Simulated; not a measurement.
{"property": "nucleation of a metal on a surface: a small cluster, flat against heaped", "metal": "Ru", "atoms": 3, "substrate": "monolayer h-BN", "series": ["Ru clusters on monolayer h-BN, by the number of atoms", "Clusters of 3 atoms on monolayer h-BN, by the metal", "Clusters of 3 Ru atoms, by the substrate"], "slab": "It's one free-standing layer. Its cell has 50 atoms.", "method": "Plane-wave PAW DFT, with a dipole correction, a 2×2 k-mesh and 0.03 eV of Gaussian smearing, from which the energies are extrapolated to none. r²SCAN+rVV10 (cutoff 510 eV) chose the structures. PBEsol (510 eV) and rev-vdW-DF2 (510 eV) relaxed those again wherever they give a value, with no wider search. Each of these has its own lattice constant. In the DFT code each final energy had a search for lower electronic states with collinear spins, which doesn't try every magnetic order. There is no spin–orbit, zero-point or thermal term, and no vibrations were calculated. The free atom is in each method's lowest state, which needn't be the real atom's.", "search": "The learned potentials PET-MAD-S v1.6.0 and PET-OMat-S v1.0.0 (with D3) and a third one relaxed 390 random, grown and altered starts, and any that split or came within 4.3 Å of its periodic image was dropped. r²SCAN+rVV10 at 450 eV on a 1×1 k-mesh shifted off Γ began to relax 16 of their low structures, and went on with 6, of which 3 had the full settings. A potential also chose some of the relaxations' steps, but every structure here ends on DFT's own forces (at most 0.06 eV/Å, or 0.08 in the other relaxed methods).", "definitions": "A cluster is heaped if an atom sits on top of others, or stands over 1.2 Å above one and clearly further from the slab, so an upright one counts. Any other is called flat, and can be tilted, puckered or even three-dimensional. Either may be a saddle. One under which a bond of the slab has parted counts apart, as reacted. Reactions, alloying and defects weren't searched for. But for their difference, the energies are of the lower of flat and heaped, and a positive binding is a gain.", "known_errors": "This method missed our own marks against measurements. In r²SCAN+rVV10, dimers' binding on metals had a median error of 47% (0.09 eV; always guessing the measured median gives 34%), too strong in 6 of 14, with the right sign in 10 of 11 changes over 0.1 eV. Lone atoms' binding, nearly all on metals, had a median error of 26% (0.53 eV; always guessing the measured median gives 15%), too strong in 21 of 26, with the right sign in 48 of 62 changes over 0.1 eV. Whether the flat cluster of six is the lower gave the observed wetting in 50 of 59 pairs, and wrongly said 'wets' in 9 and 'does not wet' in 0, while guessing that metals alone are wetted gets 50. No nitride, silica or passivated face was among these. A search of twice the effort from another seed, on 25 random pairs of this sort, ended over 0.1 eV lower for 8 of 129 structures and as much higher for 1 (by at most 1.2 eV, or 11% of that one's binding against free atoms). It found 6 forms that the first hadn't, and missed 3. With a denser mesh (and a metal one layer thicker) or a wider sheet, the binding per atom of 12 clusters of four against free atoms moved by at most 0.09 eV (2%). Heaped less flat moved by at most 0.11 eV (10% of its mean size), but for one case whose new search missed the lowest heap, by 2.0 eV.", "energies_eV": {"heaped less flat, for the whole cluster (positive if flat is lower)": {"r²SCAN+rVV10": -0.44, "PBEsol": -0.77, "rev-vdW-DF2": -0.83}, "binding per atom, against lone adatoms": {"r²SCAN+rVV10": 1.76, "PBEsol": 1.85, "rev-vdW-DF2": 1.9}, "binding of the last atom, against a lone adatom": {"r²SCAN+rVV10": 3.1, "PBEsol": 3.09, "rev-vdW-DF2": 3.16}, "energy per atom over the bulk metal": {"r²SCAN+rVV10": 4.02, "PBEsol": 4.3, "rev-vdW-DF2": 4.07}, "binding per atom, against free atoms": {"r²SCAN+rVV10": 2.65, "PBEsol": 3.46, "rev-vdW-DF2": 3.09}}, "agreement_on_the_sign": {"heaped less flat, for the whole cluster (positive if flat is lower)": "all 3 methods agree", "binding per atom, against lone adatoms": "all 3 methods agree"}, "structures_in_r²SCAN+rVV10": {"surface_cell_ang": [[12.5, 0.0], [6.25, 10.82]], "flat": {"shape": "planar", "raised_atoms": 0, "distances_between_neighbours_ang": [2.46, 2.46, 2.46], "each_atom's_nearest_in_the_slab_ang": ["N 2.36, B 2.38", "N 2.36, B 2.37", "N 2.36, B 2.38"], "heights_over_the_clean_slab's_highest_atom_but_H_ang": [2.39, 2.38, 2.39], "largest_move_of_a_slab_atom_but_H_ang": 0.22, "bader_charge_e": 0.3, "atoms'_Hirshfeld_moments_muB": [2.6, 2.6, 2.6], "moment_of_the_cell_muB": 8.0, "highest_filled_and_lowest_empty_level_on_the_mesh_from_the_vacuum_eV": [-4.04, -2.95], "binding_within_the_cluster_lifted_off_and_frozen_eV": 6.41, "binding_of_that_frozen_cluster_to_the_slab_eV": 1.09, "distance_to_its_periodic_image_ang": 10.3, "atoms_from_its_middle_ang": ["Ru -0.52 1.32 0.01", "Ru 1.40 -0.21 -0.01", "Ru -0.88 -1.11 0.00"], "nearest_slab_atoms_ang": ["N 1.26 -0.73 -2.31", "N -1.28 -0.73 -2.30", "N -0.01 1.47 -2.30", "B 1.26 0.73 -2.18", "B -0.01 -1.46 -2.18", "B -1.27 0.73 -2.17", "B 2.50 -1.45 -2.37", "B -0.01 2.91 -2.36", "B -2.53 -1.45 -2.36", "N 2.51 1.46 -2.34", "N -0.01 -2.90 -2.34", "N -2.53 1.45 -2.34", "N 3.75 -0.72 -2.38", "N -2.51 -2.89 -2.38", "N -1.26 3.62 -2.38"]}, "heaped": {"shape": "planar", "raised_atoms": 1, "distances_between_neighbours_ang": [2.33, 2.34, 2.34], "each_atom's_nearest_in_the_slab_ang": ["N 2.26, B 2.33", "B 4.01", "N 2.26, B 2.33"], "heights_over_the_clean_slab's_highest_atom_but_H_ang": [2.31, 3.99, 2.31], "largest_move_of_a_slab_atom_but_H_ang": 0.18, "bader_charge_e": 0.22, "atoms'_Hirshfeld_moments_muB": [1.7, 2.6, 1.7], "moment_of_the_cell_muB": 6.0, "highest_filled_and_lowest_empty_level_on_the_mesh_from_the_vacuum_eV": [-4.24, -3.28], "binding_within_the_cluster_lifted_off_and_frozen_eV": 6.57, "binding_of_that_frozen_cluster_to_the_slab_eV": 1.36, "distance_to_its_periodic_image_ang": 10.2, "atoms_from_its_middle_ang": ["Ru -0.91 -0.82 -0.56", "Ru 0.66 -0.38 1.12", "Ru 0.25 1.20 -0.56"], "nearest_slab_atoms_ang": ["N -1.43 -0.62 -2.76", "N -0.17 1.55 -2.75", "B 1.11 0.80 -2.69", "B -0.13 -1.35 -2.69", "B -1.44 0.83 -2.77", "B -2.69 -1.35 -2.83", "B -0.17 3.01 -2.82", "N 1.10 -0.63 -2.91", "N -0.16 -2.80 -2.82", "N 2.35 1.55 -2.82"]}}, "lone_adatom": {"binding_against_the_free_atom_eV": {"r²SCAN+rVV10": 0.89, "PBEsol": 1.62, "rev-vdW-DF2": 1.19}, "in_r²SCAN+rVV10": {"each_atom's_nearest_in_the_slab_ang": ["B 2.28, B 2.29, B 2.30, N 2.35, N 2.35, N 2.36"], "heights_over_the_clean_slab's_highest_atom_but_H_ang": [1.77], "largest_move_of_a_slab_atom_but_H_ang": 0.08, "bader_charge_e": 0.23, "atoms'_Hirshfeld_moments_muB": [1.9], "moment_of_the_cell_muB": 2.0, "highest_filled_and_lowest_empty_level_on_the_mesh_from_the_vacuum_eV": [-4.02, -2.66]}}, "free_atom's_unpaired_electrons": {"r²SCAN+rVV10": 4.0, "PBEsol": 4.0, "rev-vdW-DF2": 4.0, "HSE06+D3(BJ)": 4.0}, "bulk_metal_cohesive_energy_eV": {"r²SCAN+rVV10": 6.67, "PBEsol": 7.77, "rev-vdW-DF2": 7.16}, "clean_slab_in_r²SCAN+rVV10": {"band_edges_from_the_vacuum_on_a_3x3_mesh_through_Gamma_eV": [-6.04, -0.84]}, "other_runs": "Those of the lone adatom, the clean slab and the other references are in this pair's record of two atoms, and each smaller cluster's in its own.", "run_times": ["relaxations with a learned potential, and not DFT, 4 runs (53 atoms): 1 to 17 s each on one shared H100.", "search for a cluster's structures on the learned potential PET-MAD-S v1.6.0 (53 atoms): 282 s on 8 vCPUs (AMD EPYC).", "search for a cluster's structures on the learned potential PET-OMat-S v1.0.0 (53 atoms): 321 s on 8 vCPUs (AMD EPYC).", "r²SCAN+rVV10 points of a first look at a cluster, in the DFT code, 5 runs (53 atoms): 104 to 361 s each on 8 vCPUs (AMD EPYC, Intel Xeon).", "r²SCAN+rVV10 points of a first look at a cluster (first steps chosen on PET-OMat-S v1.0.0, corrected to them), in the DFT code, 5 runs (53 atoms): 126 to 184 s each on 8 vCPUs (AMD EPYC, Intel Xeon).", "r²SCAN+rVV10 points of a first look at a cluster (first steps chosen on PET-MAD-S v1.6.0, corrected to them), in the DFT code, 6 runs (53 atoms): 127 to 263 s each on 8 vCPUs (AMD EPYC, AMD EPYC 9755, Intel Xeon).", "r²SCAN+rVV10 points that relax a cluster (first steps chosen on PET-MAD-S v1.6.0, corrected to them), in the DFT code (53 atoms): 227 s on 8 vCPUs (Intel Xeon).", "r²SCAN+rVV10 points that relax a cluster (first steps chosen on PET-OMat-S v1.0.0, corrected to them), in the DFT code, 4 runs (53 atoms): 80 to 137 s each on 8 vCPUs (AMD EPYC, Intel Xeon).", "r²SCAN+rVV10 points that relax a cluster, in the DFT code (53 atoms): 42 s on 8 vCPUs (AMD EPYC).", "r²SCAN+rVV10 points that relax a cluster, with the search for lower states (first steps chosen on PET-MAD-S v1.6.0, corrected to them), in the DFT code (53 atoms): 330 s on 16 vCPUs (AMD EPYC).", "r²SCAN+rVV10 points that relax a cluster, with the search for lower states (first steps chosen on PET-OMat-S v1.0.0, corrected to them), in the DFT code, 2 runs (53 atoms): 214 to 298 s each on 16 vCPUs (AMD EPYC, Intel Xeon).", "PBEsol points that relax a cluster, with the search for lower states (first steps chosen on PET-MAD-S v1.6.0, corrected to them), in the DFT code (53 atoms): 725 s on 16 vCPUs (Intel Xeon).", "rev-vdW-DF2 points that relax a cluster, with the search for lower states (first steps chosen on PET-MAD-S v1.6.0, corrected to them), in the DFT code (53 atoms): 412 s on 16 vCPUs (AMD EPYC 9755).", "r²SCAN+rVV10 single points of a cluster lifted off its slab, with the search for lower states, in the DFT code, 2 runs (3 atoms): 356 to 364 s each on 8 vCPUs (AMD EPYC 9755).", "PBEsol points that relax a cluster, with the search for lower states (first steps chosen on PET-OMat-S v1.0.0, corrected to them), in the DFT code (53 atoms): 123 s on 16 vCPUs (AMD EPYC).", "rev-vdW-DF2 points that relax a cluster, with the search for lower states (first steps chosen on PET-OMat-S v1.0.0, corrected to them), in the DFT code (53 atoms): 393 s on 16 vCPUs (AMD EPYC 9755)."]}